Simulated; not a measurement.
{"formula": "Nb6TeSe2", "space_group": "C2/m", "property": "plasma frequency and Fermi velocity", "method": {"name": "r²SCAN+rVV10", "program": "The DFT code and BoltzTraP2 26.3.1", "known_error": "In our tests on 28 metals, its plasma frequencies missed the measured ones by 13% in the median and were mostly too high, most of all in the magnets Fe and FeSn, at 1.7 and 2.6 times the measured."}, "notes": ["BoltzTraP2 interpolated the bands from 9283 irreducible k-points. The sums over the Fermi surface are at 300 K, without spin–orbit coupling. The plasma frequency is Drude's, unscreened. All electrons are taken to have one mean free path λ, which isn't calculated. Correlations that make electrons heavier are left out."], "structure": {"cell": {"a": 14.502, "b": 4.826, "c": 10.359, "beta": 90.82}, "sites": [["Nb", "4i", 0.0823, 0, 0.2704], ["Nb", "4i", 0.0837, 0, 0.5761], ["Nb", "4i", 0.2489, 0, 0.4282], ["Nb", "4i", 0.2535, 0, 0.731], ["Nb", "4i", 0.4146, 0, 0.2678], ["Nb", "4i", 0.4173, 0, 0.5702], ["Te", "4i", 0.0876, 0, 0.8747], ["Se", "4i", 0.2467, 0, 0.1578], ["Se", "4i", 0.4195, 0, 0.8403]], "relaxed_in": "r²SCAN+rVV10", "starting_structure": "a guess, made by putting other elements into another crystal's structure, and relaxing or resizing it with learned potentials"}, "values": {"plasma_frequency_eV": 2.55, "rms_fermi_velocity_1e5_m_per_s": 2.71, "resistivity_times_mean_free_path_1e-16_ohm_m2": 24.2, "lowest_plasma_frequency_eV": 1.7, "highest_plasma_frequency_eV": 2.89, "resistivity_times_mean_free_path_along_best_axis_1e-16_ohm_m2": 19.7, "resistivity_times_mean_free_path_along_worst_axis_1e-16_ohm_m2": 42.1}, "ground_state": {"method": "r²SCAN+rVV10", "program": "dft", "energy_above_hull_meV_per_atom": 8, "magnetic_order": "none"}, "notes_on_the_results": {"notes": ["The plasma frequency is 2.89 eV along b, 2.87 along a and 1.70 normal to the ab plane, with a root mean square of 2.55. On their own k-mesh, these sums have 0.68 states per eV and atom at the Fermi level.", "The resistivity times λ is 19.7 × 10⁻¹⁶ Ω m² along b, 20.2 along a and 42.1 along c, with a harmonic mean of 24.2."]}, "run_times": {"this_property": ["r²SCAN+rVV10 single point with band energies, 24 runs (18 atoms, 128 k-points): from 21 s (bands at 69 k-points) to 4.4 min (bands at 320 k-points) on 16 vCPUs, summing to 43 min.", "BoltzTraP2, band interpolation and Boltzmann transport, 4 runs (18 atoms, 10 bands): from 2 s (69 irreducible k-points) to 7 s (1,148 irreducible k-points) on 4 vCPUs (AMD EPYC), summing to 14 s.", "BoltzTraP2, band interpolation and Boltzmann transport, 2 runs (18 atoms, 10 bands): 30 s (3,232 irreducible k-points) and 4.2 min (9,283 irreducible k-points) on 32 vCPUs (AMD EPYC).", "Together these used 14 vCPU-hours."]}}